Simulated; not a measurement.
{"series": "Core-level shifts of Sb in germanium", "what_changes": "its site, its partner and the charge", "about": "These values are gathered from the members' own records, and the series may have further members that aren't given here. A pair of members is compared in the methods that have both. The methods disagree on it if two put it in opposite orders, each by more than any stated margin, and it's otherwise too close to tell if one is within that margin. Signs are counted likewise. A percentage is null where the mean size is within the margin. Agreement between methods doesn't show that they're right.", "quantities": [{"quantity": "its Sb 3d shift, against the line of Sb_Ge(+1) in the same crystal, in eV", "methods_and_checks": ["Each is a ΔSCF shift in VASP, with a whole core hole, on r²SCAN's structure in a cell of 216 sites, and is positive for a higher binding energy. A small v is a vacancy. This method missed its lab check: r²SCAN's shifts of hosts' atoms were a mean 56% off those measured for the same bonds at surfaces, at interfaces and in films, mostly too large at charged defects and too small at neutral ones, and its shifts of guests were 89% off. That of Si–H in silicon had the wrong sign, and no metal's line was checked. With one k-point, atoms that should be alike beside a deep defect in silicon can differ in their places and shifts, and the most shifted of them is the one given. This host's narrow gap probably gives it the same error."], "members": [{"member": "Al_Ge–Sb_Ge(0)", "note": "The Sb has 3 Ge at 2.61 Å and 1 Al at 2.63 Å.", "r²SCAN": -0.47, "HSE06": -0.48, "PBEsol": -0.43}, {"member": "As_Ge–Sb_Ge(0)", "note": "The Sb has 3 Ge at 2.62 to 2.63 Å.", "r²SCAN": -0.93, "HSE06": -0.93, "PBEsol": -0.83}, {"member": "B_Ge–Sb_Ge(0)", "note": "The Sb has 1 B at 2.33 Å and 3 Ge at 2.65 Å.", "r²SCAN": -0.24, "HSE06": -0.24, "PBEsol": -0.21}, {"member": "C_Ge–Sb_Ge(+1)", "note": "The Sb has 1 C at 2.27 Å and 3 Ge at 2.67 Å. With the hole the lowest empty level lies only 0.20 eV in PBEsol above the highest filled one, at this k-point. So some charge may have fallen towards that hole, or another final state may lie close by, and this shift is less sure.", "r²SCAN": 0.27, "HSE06": 0.31, "PBEsol": 0.25}, {"member": "Ga_Ge–Sb_Ge(0)", "note": "The Sb has 1 Ga at 2.61 Å and 3 Ge at 2.61 Å.", "r²SCAN": -0.47, "HSE06": -0.47, "PBEsol": -0.42}, {"member": "In_Ge–Sb_Ge(0)", "note": "The Sb has 3 Ge at 2.60 Å and 1 In at 2.74 Å. With the hole the far atoms feel only part of the charge that they do of a hole in the perfect crystal (55% in r²SCAN). So some charge may have fallen towards that hole, or another final state may lie close by, and this shift is less sure.", "r²SCAN": -0.55, "HSE06": -0.55, "PBEsol": -0.5}, {"member": "N_Ge–Sb_Ge(0)", "note": "The Sb has 3 Ge at 2.61 to 2.62 Å and 1 N at 3.13 Å.", "r²SCAN": -1.0, "HSE06": -1.0, "PBEsol": -0.89}, {"member": "P_Ge–Sb_Ge(0)", "note": "The Sb has 3 Ge at 2.62 to 2.63 Å.", "r²SCAN": -0.94, "HSE06": -0.93, "PBEsol": -0.83}, {"member": "S_Ge–Sb_Ge(+1)", "note": "The Sb has 3 Ge at 2.61 to 2.62 Å and 1 S at 3.31 Å.", "r²SCAN": -0.81, "HSE06": -0.81, "PBEsol": -0.71}, {"member": "Sb_Ge–F_i(0)", "note": "The Sb has 1 F at 2.31 Å and 4 Ge at 2.62 to 2.63 Å.", "r²SCAN": -0.28, "HSE06": -0.29, "PBEsol": -0.26}, {"member": "Sb_Ge–H_i(0)", "note": "The Sb has 4 Ge at 2.62 to 3.03 Å.", "r²SCAN": -0.8, "HSE06": -0.81, "PBEsol": -0.72}, {"member": "Sb_Ge–O_i(+1)", "note": "The Sb has 4 Ge at 2.58 to 2.63 Å and 1 O at 2.89 Å.", "r²SCAN": -0.14, "HSE06": -0.14, "PBEsol": -0.13}, {"member": "Sb_Ge–Si_Ge(+1)", "note": "The Sb has 1 Si at 2.58 Å and 3 Ge at 2.63 Å.", "r²SCAN": 0.04, "HSE06": 0.04, "PBEsol": 0.03}, {"member": "Sb_Ge–Sn_Ge(+1)", "note": "The Sb has 3 Ge at 2.61 Å and 1 Sn at 2.76 Å.", "r²SCAN": -0.1, "HSE06": -0.1, "PBEsol": -0.09}, {"member": "Sb_Ge–v_Ge(-3)", "note": "The Sb has 6 Ge at 2.66 to 3.28 Å. With the hole the lowest empty level lies only 0.16 eV in PBEsol above the highest filled one, at this k-point. So some charge may have fallen towards that hole, or another final state may lie close by, and this shift is less sure.", "r²SCAN": -1.4, "HSE06": -1.39, "PBEsol": -1.26}], "agreement": {"margin": 0.1, "all methods": {"on_each_member's_sign": {"agree": 13, "disagree": 0, "too_close_to_tell": 2}, "on_each_pair's_order": {"agree": 95, "disagree": 0, "too_close_to_tell": 10}}, "HSE06 against r²SCAN": {"on_each_member's_sign": {"agree": 13, "disagree": 0, "too_close_to_tell": 2}, "on_each_pair's_order": {"agree": 95, "disagree": 0, "too_close_to_tell": 10}, "mean_difference": 0.002, "mean_absolute_difference_as_percent_of_the_mean_size": 1.1, "mean_absolute_difference_in_changes_between_members_as_percent_of_their_mean_size": 2.0}, "PBEsol against r²SCAN": {"on_each_member's_sign": {"agree": 13, "disagree": 0, "too_close_to_tell": 2}, "on_each_pair's_order": {"agree": 95, "disagree": 0, "too_close_to_tell": 10}, "mean_difference": 0.0547, "mean_absolute_difference_as_percent_of_the_mean_size": 10.4, "mean_absolute_difference_in_changes_between_members_as_percent_of_their_mean_size": 10.8}}}]}